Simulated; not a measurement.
{"formula": "Ti2Ni2SnSb", "space_group": "I-42d", "property": "plasma frequency and Fermi velocity", "method": {"name": "r²SCAN", "program": "The DFT code and BoltzTraP2 26.3.1", "known_error": "In our tests on 28 metals, its plasma frequencies missed the measured ones by 13% in the median and were mostly too high, most of all in the magnets Fe and FeSn, at 1.7 and 2.6 times the measured."}, "notes": ["BoltzTraP2 interpolated the bands from 105 irreducible k-points. The sums over the Fermi surface are at 300 K, without spin–orbit coupling. The plasma frequency is Drude's, unscreened. All electrons are taken to have one mean free path λ, which isn't calculated. Correlations that make electrons heavier are left out."], "values": {"plasma_frequency_eV": 2.76, "rms_fermi_velocity_1e5_m_per_s": 2.93, "resistivity_times_mean_free_path_1e-16_ohm_m2": 19.5, "lowest_plasma_frequency_eV": 2.7, "highest_plasma_frequency_eV": 2.79, "resistivity_times_mean_free_path_along_best_axis_1e-16_ohm_m2": 19.1, "resistivity_times_mean_free_path_along_worst_axis_1e-16_ohm_m2": 20.3}, "structure": {"cell": {"a": 5.903, "c": 11.816}, "sites": [["Ti", "8c", 0, 0, 0.2479], ["Ni", "8d", 0.2546, 0.25, 0.125], ["Sn", "4a", 0, 0, 0], ["Sb", "4b", 0, 0, 0.5]], "relaxed_in": "r²SCAN", "starting_structure": "a guess, made by putting other elements into another crystal's structure, and relaxing or resizing it with learned potentials"}, "ground_state": {"method": "r²SCAN", "program": "dft", "energy_above_hull_meV_per_atom": 10, "magnetic_order": "none"}, "notes_on_the_results": {"notes": ["The plasma frequency is 2.79 eV in the ab plane and 2.70 along c, with a root mean square of 2.76. On their own k-mesh, these sums have 0.58 states per eV and atom at the Fermi level.", "The resistivity times λ is 19.1 × 10⁻¹⁶ Ω m² in the ab plane and 20.3 along c, with a harmonic mean of 19.5."]}, "run_times": {"this_property": ["r²SCAN single point with band energies (12 atoms, 245 k-points, bands at 46 k-points): 35 s on 4 vCPUs (AMD EPYC).", "r²SCAN single point with band energies, 2 runs (12 atoms, 245 k-points): 18 s (bands at 105 k-points) and 43 s (bands at 320 k-points) on 16 vCPUs (AMD EPYC).", "BoltzTraP2, band interpolation and Boltzmann transport, 2 runs (12 atoms, 8 bands): 3 s (46 irreducible k-points) and 4 s (105 irreducible k-points) on 4 vCPUs (Intel Xeon).", "Together these used 19 vCPU-minutes."]}}